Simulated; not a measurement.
{"property": "nucleation of a metal on a surface: a small cluster", "metal": "Rh", "atoms": 3, "substrate": "Ge(100)-(2×1), with one H on each dimer atom", "series": ["Rh clusters on Ge(100)-(2×1), with one H on each dimer atom, by the number of atoms", "Clusters of 3 atoms on Ge(100)-(2×1), with one H on each dimer atom, by the metal", "Clusters of 3 Rh atoms, by the substrate"], "slab": "The slab was cut from the bulk crystal, with 7 atomic layers and an H-capped back. The lowest 2 layers and their H are held. Its cell has 80 atoms.", "method": "Plane-wave PAW DFT, with a dipole correction, a 2×2 k-mesh shifted off Γ and 0.03 eV of Gaussian smearing, from which the energies are extrapolated to none. r²SCAN+rVV10 (cutoff 510 eV) chose the structures. PBEsol (510 eV) and rev-vdW-DF2 (510 eV) relaxed those again wherever they give a value, with no wider search. All are on r²SCAN+rVV10's lattice. In the DFT code each final energy had a search for lower electronic states with collinear spins, which doesn't try every magnetic order. There is no spin–orbit, zero-point or thermal term, and no vibrations were calculated. The free atom is in each method's lowest state, which needn't be the real atom's.", "search": "The learned potentials PET-MAD-S v1.6.0 and PET-OMat-S v1.0.0 (with D3) and a third one relaxed 594 random, grown and altered starts, some of them as deep as the lone adatom, and any that split or came within 4.3 Å of its periodic image was dropped. r²SCAN+rVV10 at 450 eV on a 1×1 k-mesh shifted off Γ began to relax 12 of their low structures, and went on with 2, of which 1 had the full settings. A potential also chose some of the relaxations' steps, but every structure here ends on DFT's own forces (at most 0.06 eV/Å, or 0.08 in the other relaxed methods). rev-vdW-DF2's values for the lone adatom are from another structure, which another search had chosen, and which is 0.08 eV lower in that method. The lone adatom was relaxed from a structure that another search had found.", "definitions": "On the learned potentials most of this metal's clusters break bonds of this surface, so flat and heaped ones aren't compared. The energies are of the lowest structure that was met by relaxing clusters onto the surface, and include any reaction, so the binding against free atoms is only a lower bound. A positive binding is a gain.", "known_errors": "This method missed our own marks against measurements. In r²SCAN+rVV10, dimers' binding on metals had a median error of 47% (0.09 eV; always guessing the measured median gives 34%), too strong in 6 of 14, with the right sign in 10 of 11 changes over 0.1 eV. Lone atoms' binding, nearly all on metals, had a median error of 26% (0.53 eV; always guessing the measured median gives 15%), too strong in 21 of 26, with the right sign in 48 of 62 changes over 0.1 eV. Whether the flat cluster of six is the lower gave the observed wetting in 50 of 59 pairs, and wrongly said 'wets' in 9 and 'does not wet' in 0, while guessing that metals alone are wetted gets 50. No nitride, silica or passivated face was among these. A search of twice the effort from another seed, on 5 random pairs of this sort, ended over 0.1 eV lower for 3 of 10 structures and as much higher for 1 (by at most 0.6 eV, or 4% of that one's binding against free atoms).", "doubts": ["Some of these results are doubtful; see the notes after them."], "energies_eV": {"binding per atom, against lone adatoms": {"r²SCAN+rVV10": 0.92, "PBEsol": 0.84, "rev-vdW-DF2": 0.96}, "energy per atom over the bulk metal": {"r²SCAN+rVV10": 0.77, "PBEsol": 0.6, "rev-vdW-DF2": 0.54}, "binding per atom, against free atoms": {"r²SCAN+rVV10": 5.02, "PBEsol": 6.08, "rev-vdW-DF2": 5.57}}, "agreement_on_the_sign": {"binding per atom, against lone adatoms": "all 3 methods agree"}, "structures_in_r²SCAN+rVV10": {"surface_cell_ang": [[11.31, 0.0], [0.0, 11.31]], "lowest": {"shape": "planar", "distances_between_neighbours_ang": [2.93, 2.93, 2.95], "each_atom's_nearest_in_the_slab_ang": ["H 1.62, Ge 2.42, Ge 2.44, Ge 2.46, Ge 2.54, Ge 2.60", "H 1.78, Ge 2.30, Ge 2.35, Ge 2.49, Ge 2.53", "H 1.77, Ge 2.32, Ge 2.35, Ge 2.49, Ge 2.55"], "heights_over_the_clean_slab's_highest_atom_but_H_ang": [-0.17, -0.04, -0.03], "slab_bonds_parted": {"Ge–Ge": 6, "Ge–H": 2}, "largest_move_of_a_slab_atom_but_H_ang": 2.27, "bader_charge_e": -1.17, "atoms'_Hirshfeld_moments_muB": [0.1, 0.1, 0.1], "moment_of_the_cell_muB": 1.0, "highest_filled_and_lowest_empty_level_on_the_mesh_from_the_vacuum_eV": [-4.87, -4.58], "binding_within_the_cluster_lifted_off_and_frozen_eV": 3.78, "binding_of_that_frozen_cluster_to_the_slab_eV": 11.29, "distance_to_its_periodic_image_ang": 8.5, "atoms_from_its_middle_ang": ["Rh -1.19 1.19 -0.09", "Rh -0.45 -1.64 0.04", "Rh 1.64 0.45 0.05"], "nearest_slab_atoms_ang": ["H -1.51 1.45 1.47", "H 1.03 -1.03 0.82", "Ge -2.03 -0.59 1.34", "Ge 0.63 2.26 1.09", "Ge 0.15 -0.14 -1.67", "Ge 0.90 -3.73 0.16", "Ge 3.73 -0.90 0.15", "Ge -2.42 -2.80 -1.06", "Ge -2.88 2.88 -0.95", "Ge 2.81 2.41 -1.06", "Ge -1.52 1.53 -2.65"]}}, "lone_adatom": {"binding_against_the_free_atom_eV": {"r²SCAN+rVV10": 4.1, "PBEsol": 5.24, "rev-vdW-DF2": 4.6}, "in_r²SCAN+rVV10": {"each_atom's_nearest_in_the_slab_ang": ["Ge 2.37, Ge 2.39, Ge 2.40, Ge 2.58, Ge 2.58"], "heights_over_the_clean_slab's_highest_atom_but_H_ang": [-1.43], "largest_move_of_a_slab_atom_but_H_ang": 0.2, "bader_charge_e": -0.46, "atoms'_Hirshfeld_moments_muB": [0.0], "moment_of_the_cell_muB": 0.0, "work_function_eV": 4.47}}, "free_atom's_unpaired_electrons": {"r²SCAN+rVV10": 3.0, "PBEsol": 3.0, "rev-vdW-DF2": 3.0, "HSE06+D3(BJ)": 3.0}, "bulk_metal_cohesive_energy_eV": {"r²SCAN+rVV10": 5.79, "PBEsol": 6.67, "rev-vdW-DF2": 6.11}, "clean_slab_in_r²SCAN+rVV10": {"band_edges_from_the_vacuum_on_a_2x2_mesh_through_Gamma_eV": [-4.9, -3.54]}, "other_runs": "Those of the lone adatom, the clean slab and the other references are in this pair's record of two atoms, and each smaller cluster's in its own.", "notes_on_the_results": {"doubts": ["The lone adatom lies 1.4 Å below the slab's highest atom but H, and so in the surface or a hollow of it.", "An atom of the lowest cluster of 2 lies 1.4 Å below the slab's highest atom but H, and so in the surface or a hollow of it.", "On the learned potentials, bonds of the slab parted under 100% of the clusters of four that were let down on it. Such structures are many, so a lower one may well have been missed, for the lone adatom too."]}, "run_times": ["relaxations with a learned potential, and not DFT, 2 runs (83 atoms): 13 to 18 s each on one shared H100.", "search for a cluster's structures on the learned potential PET-MAD-S v1.6.0 (83 atoms): 881 s on 8 vCPUs (Intel Xeon).", "search for a cluster's structures on the learned potential PET-OMat-S v1.0.0 (83 atoms): 1,029 s on 8 vCPUs (AMD EPYC).", "r²SCAN+rVV10 points of a first look at a cluster, in the DFT code, 5 runs (83 atoms): 256 to 323 s each on 8 vCPUs (AMD EPYC 9755).", "r²SCAN+rVV10 points of a first look at a cluster (first steps chosen on PET-MAD-S v1.6.0, corrected to them), in the DFT code (83 atoms): 413 s on 8 vCPUs (Intel Xeon).", "r²SCAN+rVV10 points of a first look at a cluster (first steps chosen on PET-OMat-S v1.0.0, corrected to them), in the DFT code, 2 runs (83 atoms): 307 to 331 s each on 8 vCPUs (AMD EPYC 9755).", "r²SCAN+rVV10 points that relax a cluster (first steps chosen on PET-MAD-S v1.6.0, corrected to them), in the DFT code (83 atoms): 604 s on 8 vCPUs (AMD EPYC 9755).", "r²SCAN+rVV10 points that relax a cluster, with the search for lower states (first steps chosen on PET-MAD-S v1.6.0, corrected to them), in the DFT code (83 atoms): 1,215 s on 16 vCPUs (Intel Xeon).", "search for a cluster's structures at the lone adatom's depth, on the learned potential PET-MAD-S v1.6.0 (83 atoms): 90 s on 16 vCPUs (Intel Xeon).", "search for a cluster's structures at the lone adatom's depth, on the learned potential PET-OMat-S v1.0.0 (83 atoms): 133 s on 16 vCPUs (AMD EPYC).", "r²SCAN+rVV10 points of a first look at a cluster (first steps chosen on PET-MAD-S v1.6.0, corrected to them), in the DFT code, 2 runs (83 atoms): 21 to 22 s each on one H100.", "r²SCAN+rVV10 points of a first look at a cluster (first steps chosen on PET-OMat-S v1.0.0, corrected to them), in the DFT code, 2 runs (83 atoms): 20 to 25 s each on one H100.", "r²SCAN+rVV10 points that relax a cluster (first steps chosen on PET-OMat-S v1.0.0, corrected to them), in the DFT code (83 atoms): 16 s on one H100.", "PBEsol points that relax a cluster, with the search for lower states (first steps chosen on PET-MAD-S v1.6.0, corrected to them), in the DFT code (83 atoms): 383 s on 16 vCPUs (Intel Xeon).", "rev-vdW-DF2 points that relax a cluster, with the search for lower states (first steps chosen on PET-MAD-S v1.6.0, corrected to them), in the DFT code (83 atoms): 284 s on 16 vCPUs (AMD EPYC).", "r²SCAN+rVV10 single points of a cluster lifted off its slab, with the search for lower states, in the DFT code (3 atoms): 767 s on 8 vCPUs (AMD EPYC 9755)."]}